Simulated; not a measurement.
{"formula": "NaLaCu2F8", "space_group": "I422", "property": "magnetic ground state among collinear orders", "method": {"name": "r²SCAN", "program": "dft", "known_error": "On insulators without a U in our tests, it told rightly whether a magnet has a net moment or is an antiferromagnet in 124 of 135, missed measured ordered moments by 0.4 μB on average, and gave an order to 9 of 22 that really have none. Its competing phases and elements may have used any of our builds. Put on one zero, their energies agreed within 0.13 meV per atom in nine of ten, but about one magnetic run in fifty ended in another state."}, "notes": ["The moments are spins alone, and a site's is that within a sphere whose radius is about 0.4 of its atom's shortest bond."], "caution": "Some of these results are doubtful; see the notes after them.", "values": {"magnetic_order": "antiferromagnetic", "kind_of_order_is_decided_in_this_method": true, "net_moment_μB_per_formula_unit": 0.0, "site_moments_μB": {"Cu": [0.76, -0.76], "F": [0.06, -0.06]}, "list_of_orders": [{"order": "the ground state's order (spins opposed in none of the Cu–Cu pairs at 3.89 Å and all at 5.27 Å)", "energy_meV_per_magnetic_atom": -0.9}, {"order": "spins opposed in all of the Cu–Cu pairs at 3.89 Å and none at 5.27 Å", "energy_meV_per_magnetic_atom": -0.7}, {"order": "spins opposed in half of the Cu–Cu pairs at 3.89 Å and all at 5.27 Å", "energy_meV_per_magnetic_atom": -0.5}, {"order": "spins opposed in half of the Cu–Cu pairs at 3.89 Å and none at 5.27 Å", "energy_meV_per_magnetic_atom": -0.4}, {"order": "parallel spins", "energy_meV_per_magnetic_atom": 0}]}, "structure": {"cell": {"a": 5.503, "c": 10.535}, "sites": [["Na", "2a", 0, 0, 0], ["La", "2b", 0, 0, 0.5], ["Cu", "4d", 0, 0.5, 0.25], ["F", "16k", 0.1737, 0.3247, 0.6252]], "relaxed_in": "r²SCAN", "starting_structure": "a guess, made by putting other elements into another crystal's structure, and relaxing or resizing it with learned potentials"}, "ground_state": {"method": "r²SCAN", "program": "dft", "energy_above_hull_meV_per_atom": 14}, "notes_on_the_results": {"notes": ["By their coarse meshes of k-points, the list's energies can be several meV off.", "The lowest orders that were compared lie within 1 meV per magnetic atom of each other, so in this method the crystal would order only below about 10 K, if at all, unless other pairs of spins couple more strongly.", "Spins are parallel out to 3.89 Å, and opposed in all of the Cu–Cu pairs at 5.27 Å and in none at 5.50 Å. The spins form alternating (001) layers, 5.3 Å apart.", "This is the lowest state found from eight collinear starts. The list's distances and energies, per Cu, are from rougher runs with fewer k-points, on the structure relaxed from parallel spins. With the full k-points, and relaxed only where that promised a gain, this state lies 0.9 meV per Cu below parallel spins. Relaxing this order promised next to no gain, so its structure is the one to which the parallel start relaxed. The list leaves out further states, from −0.4 up.", "Without a U, the gap in r²SCAN of a compound with moments on an open d shell can be several times too narrow."]}}